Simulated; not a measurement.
{"formula": "FrRhF4", "space_group": "C2/c", "property": "effective masses", "method": {"name": "r²SCAN without spin–orbit coupling or phonons, as the bare bands' conductivity masses, averaged over each edge's carriers at 300 K", "program": "The DFT code and BoltzTraP2 26.3.1"}, "notes": ["A carrier's mass is the harmonic mean over directions.", "The distance to the next band is the least at one k-point, among the states within 0.1 eV of the edge.", "Spin–orbit coupling on its heavy atoms can change the masses markedly.", "Values are capped at 50 mₑ. A heavier mass is only rough, and the interpolation's noise can make it far too light.", "Coordinates of k are in the reciprocal axes of the conventional cell.", "The remaining notes are on the crystal's structure and ground state.", "Nearly all the compounds of Fr from which the hull is built are copies of like elements' compounds, so a missing competing phase is likelier than usual."], "caution": "Some of these results are doubtful; see the notes after them.", "values": {"electron_mass_mₑ": 3.0, "electron_masses_by_direction_mₑ": {"along b": 2.0, "along c": 2.0, "normal to the bc plane": "over 50"}, "electron_density_of_states_mass_mₑ": 5.1, "effective_density_of_conduction_states_at_300_K_per_cm3": 2.9e+20, "conduction_bottom_at": "zone-boundary point k = (1, 0, 0)", "distance_to_the_next_conduction_band_eV": 0.98, "hole_mass_mₑ": 5.2, "hole_masses_by_direction_mₑ": {"along b": 4.1, "along c": 4.2, "normal to the bc plane": 10}, "hole_density_of_states_mass_mₑ": 9.2, "effective_density_of_valence_states_at_300_K_per_cm3": 7e+20, "valence_top_at": "Γ", "distance_to_the_next_valence_band_eV": 0.0}, "structure": {"cell": {"a": 14.743, "b": 5.448, "c": 5.433, "beta": 110.68}, "sites": [["Fr", "4e", 0, 0.2394, 0.25], ["Rh", "4c", 0.25, 0.25, 0], ["F", "8f", 0.1083, 0.284, 0.8515], ["F", "8f", 0.2314, 0.0703, 0.3026]], "relaxed_in": "r²SCAN", "starting_structure": "a guess, made by putting other elements into another crystal's structure, with its cell estimated from like compounds, by learned potentials and a fit to DFT's volumes"}, "ground_state": {"method": "r²SCAN", "program": "dft", "energy_above_hull_meV_per_atom": 4, "magnetic_order": "none"}, "notes_on_the_results": {"notes": ["Electrons, whose edge lies at the zone-boundary point k = (1, 0, 0): 1.96 mₑ along b, 2.00 along c and 360 normal to the bc plane, with a harmonic mean of 2.96. Their density-of-states mass, with all bands and valleys, is 5.10 mₑ. At the edge's own wavevector, the next band lies 1.24 eV higher. Among the states within 0.1 eV of the edge, that vertical distance falls to about 0.98 eV.", "The gap of these bands, 0.85 eV, is well under HSE06's with spin–orbit coupling, 2.47, but HSE06 can overstate the gaps of such compounds, so either may be the nearer.", "The remaining notes are on the crystal's structure and ground state.", "The crystal's relaxation began in space group P-1 with 12 atoms in the primitive cell, and ended within 0.03 Å of the higher symmetry of space group C2/c.", "In our tests on compounds of Rh, Ir, Pd, Pt or Au with oxygen or a halogen, so narrow a gap in r²SCAN was typically 45 to 65% narrower than HSE06's, which may itself be too wide."], "on_the_method": {"known_error": "We have no test on bands as narrow as its holes', whose masses depend strongly on the functional, and whose real carriers often hop as small polarons."}}, "run_times": {"this_property": ["r²SCAN single point with band energies, 4 runs (12 atoms, 120 k-points): from 13 s (bands at 320 k-points) to 25 s (bands at 297 k-points) on 16 vCPUs, summing to 76 s.", "BoltzTraP2, band interpolation and Boltzmann transport (12 atoms, 5 bands, 428 irreducible k-points): 5 s on 4 vCPUs (AMD EPYC).", "Together these used 21 vCPU-minutes."]}}